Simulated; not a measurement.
{"material": "amorphous Si₉₀Y₁₀ oxynitride with 8% N", "family": "silicate, aluminate and oxynitride glasses", "design": {"Al": 0, "Mg": 0, "Sr": 0, "La": 0, "Y": 10, "Sc": 0, "Ta": 0, "Ti": 0, "nitrogen": 8}, "nominal_atomic_percent": {"Si": 31.3, "Y": 3.48, "O": 60.0, "N": 5.22}, "method": "One small cell of this glass, which a learned potential quenched from the melt. r²SCAN in the DFT code relaxed the atoms without spin, in a cell whose volume the potential had set, and HSE06 was run on the result. A gap lies between a cell's highest filled and lowest empty levels at Γ, so tail and defect states count. The formation energy is from the elements' crystals and O₂ and N₂ molecules, with no correction. The quench is many orders of magnitude faster than any real melt's, and the glass has no hydrogen or pores, so a deposited film may be denser or lighter. This composition may crystallise, unmix or lose nitrogen when it is really melted.", "check_against_measurements": "None of these values has been checked against measurements.", "atoms_in_the_cell": {"N": 4, "O": 47, "Si": 25, "Y": 2}, "shows_crystalline_order": false, "formation_energy_ev_per_atom": -2.768, "r2scan_gap_ev": 3.075, "hse06_gap_ev": 4.01, "relaxation": {"converged": true, "steps": 9, "energy_change_ev": -0.14, "largest_force_left_ev_per_angstrom": 0.053}, "structure_from_the_learned_potential": {"cubic_cell_side_angstrom": 10.382, "positions_angstrom": {"N": [[5.746, 1.622, 1.529], [6.925, 9.412, 2.273], [10.307, 4.899, 8.567], [1.157, 5.717, 6.167]], "O": [[2.076, 0.765, 3.605], [9.579, 9.237, 7.599], [7.165, 3.125, 5.528], [4.21, 5.286, 4.157], [8.252, 0.76, 6.07], [0.204, 2.87, 0.119], [2.575, 5.262, 8.709], [6.835, 5.476, 4.412], [1.133, 7.453, 8.118], [4.35, 10.147, 2.891], [5.987, 1.353, 6.94], [2.948, 8.341, 9.885], [5.324, 7.16, 5.55], [1.503, 10.194, 7.527], [7.073, 1.981, 9.666], [10.072, 4.809, 1.757], [8.482, 2.52, 1.582], [9.099, 2.519, 8.233], [8.658, 7.085, 8.301], [4.974, 7.808, 8.154], [3.062, 1.295, 1.19], [3.352, 1.411, 6.844], [7.896, 5.019, 6.939], [6.275, 0.999, 4.139], [4.579, 10.262, 8.773], [5.437, 7.169, 2.828], [0.28, 2.497, 2.933], [2.223, 5.295, 2.385], [4.815, 4.187, 7.81], [2.05, 9.327, 1.769], [9.266, 7.291, 5.687], [1.31, 2.421, 8.177], [4.069, 3.506, 2.291], [7.605, 5.015, 9.388], [0.954, 7.096, 1.023], [4.014, 3.217, 10.08], [9.333, 4.769, 4.807], [6.547, 4.069, 1.018], [5.335, 8.518, 0.339], [2.382, 3.377, 4.246], [7.056, 6.776, 0.927], [0.94, 1.729, 5.644], [5.008, 5.625, 9.98], [7.151, 8.635, 6.863], [0.311, 6.608, 3.613], [4.767, 9.59, 6.259], [0.575, 9.263, 9.877]], "Si": [[5.441, 6.307, 4.179], [3.203, 4.392, 3.294], [1.639, 8.466, 0.481], [0.719, 8.987, 8.275], [7.834, 4.62, 5.31], [1.288, 5.811, 7.799], [5.541, 8.231, 6.691], [5.912, 0.273, 2.666], [6.982, 1.471, 5.466], [9.977, 3.181, 1.611], [4.007, 4.592, 9.128], [2.896, 0.171, 2.369], [1.369, 2.124, 4.106], [4.238, 2.419, 1.122], [4.445, 8.718, 9.42], [7.028, 2.5, 0.846], [0.766, 5.97, 2.194], [1.728, 1.366, 7.027], [6.231, 8.051, 1.651], [8.752, 5.492, 8.312], [10.341, 6.085, 5.132], [8.658, 8.005, 6.976], [4.578, 0.472, 7.239], [6.516, 5.456, 0.206], [0.058, 3.185, 8.887]], "Y": [[8.191, 0.586, 8.162], [6.655, 3.369, 7.984]]}}, "structure_relaxed_by_dft": {"cubic_cell_side_angstrom": 10.382, "positions_angstrom": {"N": [[5.761, 1.648, 1.51], [6.968, 9.432, 2.189], [10.292, 4.862, 8.567], [1.187, 5.714, 6.184]], "O": [[2.145, 0.815, 3.617], [9.516, 9.231, 7.676], [7.206, 3.088, 5.507], [4.196, 5.308, 4.177], [8.255, 0.749, 6.108], [0.307, 2.879, 0.146], [2.534, 5.312, 8.779], [6.843, 5.42, 4.393], [1.069, 7.469, 8.139], [4.397, 10.146, 2.863], [5.959, 1.341, 6.9], [2.905, 8.374, 9.85], [5.375, 7.131, 5.541], [1.434, 10.221, 7.573], [7.003, 2.083, 9.615], [10.091, 4.811, 1.77], [8.505, 2.54, 1.494], [9.203, 2.403, 8.315], [8.639, 7.03, 8.295], [4.938, 7.778, 8.135], [3.081, 1.294, 1.182], [3.336, 1.362, 6.825], [7.895, 4.972, 6.921], [6.347, 0.977, 4.102], [4.594, 10.235, 8.743], [5.494, 7.155, 2.811], [0.275, 2.484, 2.933], [2.239, 5.303, 2.369], [4.714, 4.231, 7.821], [2.068, 9.331, 1.794], [9.276, 7.285, 5.711], [1.398, 2.476, 8.168], [4.05, 3.473, 2.355], [7.528, 4.973, 9.332], [0.96, 7.106, 1.032], [3.984, 3.261, 10.123], [9.366, 4.773, 4.804], [6.541, 4.11, 1.041], [5.283, 8.501, 0.344], [2.316, 3.437, 4.274], [7.081, 6.802, 0.865], [0.939, 1.733, 5.643], [4.981, 5.649, 10.004], [7.14, 8.602, 6.889], [0.351, 6.615, 3.626], [4.766, 9.554, 6.223], [0.549, 9.282, 9.925]], "Si": [[5.471, 6.285, 4.159], [3.184, 4.406, 3.317], [1.632, 8.485, 0.504], [0.671, 9.002, 8.324], [7.87, 4.589, 5.291], [1.266, 5.827, 7.815], [5.539, 8.203, 6.684], [5.95, 0.274, 2.611], [7.003, 1.438, 5.45], [10.004, 3.184, 1.605], [3.958, 4.628, 9.179], [2.933, 0.186, 2.365], [1.371, 2.138, 4.107], [4.237, 2.437, 1.145], [4.428, 8.694, 9.408], [7.022, 2.55, 0.816], [0.781, 5.977, 2.204], [1.714, 1.37, 7.028], [6.264, 8.064, 1.624], [8.729, 5.442, 8.314], [10.379, 6.091, 5.14], [8.649, 7.987, 6.995], [4.57, 0.429, 7.209], [6.499, 5.473, 0.189], [0.12, 3.161, 8.921]], "Y": [[8.154, 0.604, 8.216], [6.538, 3.389, 7.875]]}}, "run_times": ["a learned potential's quench at 7 K/ps in LAMMPS, 4 melts to a run, 4 runs (400 to 402 atoms): 3,418 to 4,530 s each on 4 vCPUs (AMD EPYC).", "a learned potential's quench of 6 small cells in LAMMPS (78 atoms): 182 s on 4 vCPUs (AMD EPYC).", "r²SCAN relaxation, 6 runs (78 to 83 atoms): 40 to 63 s each on 16 vCPUs (Intel Xeon).", "r²SCAN single point, 6 runs (78 to 83 atoms): 9 to 16 s each on 16 vCPUs (Intel Xeon).", "HSE06 single point, 6 runs (78 to 83 atoms): 21 to 36 s each on 16 vCPUs (Intel Xeon)."]}